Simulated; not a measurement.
{"material": "R-3m KHoS₂(10-14) on C2/c Ta₂O₅(100)", "family": "junctions of semiconductors and insulators", "design": {"substrate": "Ta2O5", "film": "KHoS2", "fit": 1}, "method": "One abrupt interface between two stoichiometric slabs in vacuum, at 0 K, with the film strained to the substrate. Indices are on the axes of each space group's standard setting. Each crystal was relaxed beforehand in r²SCAN+rVV10 in VASP. The learned potential PET-MAD ranked its faces and endings, and with D3 chose the arrangement, and but for magnetic metals and some other magnets set the film's thinning and inner displacements and each slab's far face, which DFT holds as they are. r²SCAN+rVV10 in our DFT code (PAW, 480 eV, dipole correction) relaxed up to 6 Å on each side of the interface, and the same atoms of each slab alone, for up to three pairs of endings. The values are those of the pair with the highest work of separation less the cost of its two cuts, which is the potential's less what the bare slabs gain in DFT. Band edges are those of the unstrained bulk crystals in HSE06, plus any spin–orbit shift from r²SCAN in VASP, lined up by the atoms' potentials in each slab's middle, and followed to the interface along any field there.", "check_against_measurements": {"summary": "The valence offsets were compared with published measurements on 103 pairs, whatever face was measured, and the conduction offsets on 40, many of them derived from measured gaps. They were 0.91 and 0.93 eV off (root mean square). Half of the valence offsets were within 0.38 eV, but 19 missed by over 1 eV, and the worst by 3.9 eV. Sorted afterwards, those with a face that is said to be made neutral by a partly filled plane, or with a warning of a field, did no better than predicting no change, and those with a gap of over 6 eV were about 1.2 eV off. The work and the dipole are unchecked. About a fifth of the library was added after this comparison: most of its magnets, ordered alloys and semimetals, every crystal of over 24 atoms, and those with Pr, Nd or a noble gas.", "properties": {"valence offset": {"bar": "missed, with a mean error in a change of 0.92 eV, against a bar of 0.35 and 1.76 for predicting no change", "least_change_taken_as_resolved": "0.95 eV"}, "conduction offset": {"bar": "missed, with a mean error in a change of 0.70 eV, against a bar of 0.35 and 1.42 for predicting no change", "least_change_taken_as_resolved": "0.95 eV"}}}, "known_limit": "Where our DFT code holds a lanthanide's 4f shell in the core, it uses pslibrary's PAW files with an added f projector. That projector was set by agreement with VASP, so a repeat in VASP isn't wholly independent. Our DFT code often warns that a k-mesh, which is shifted off Γ, lacks the crystal's symmetry. For 107 bulk crystals with that warning, the HSE06 gaps were within 0.1 eV of VASP's. Its effect on the slabs is untested.", "warnings": ["The 4f electrons of Ho are held in the core, as for a trivalent atom, by pslibrary's PAW files with an added f projector that was set by agreement with VASP.", "This is the B form of Ta₂O₅, which is made under pressure, and not the form of usual films.", "Nothing tests how far the two crystals would react in time, or whether this interface could be grown. Other faces, endings or oxygen contents can give very different values."], "caution": "Some of these results are doubtful; see the notes after them.", "substrate": {"formula": "Ta2O5", "space_group": "C2/c", "lattice_lengths_A": [12.798, 4.838, 5.511], "face": "(100)", "cells_in_the_ending": 1, "outer_planes_before_relaxing": "O₂, Ta₂ at 0.8 Å, O₂ at 1.2 Å, O₂ at 2.5 Å", "on_the_relaxed_bare_face": "each element's outermost atom lies at a depth of 0.0 Å for O and 0.8 Å for Ta", "hse06_gap_eV": 4.69, "r2scan_rvv10_gap_without_spin_orbit_coupling_eV": 3.68, "spin_orbit_coupling_included": true, "bare_ionisation_energy_eV": 8.86, "bare_electron_affinity_eV": 4.18}, "film": {"formula": "KHoS2", "space_group": "R-3m", "lattice_lengths_A": [4.0, 4.0, 21.816], "face": "(10-14)", "cells_in_the_ending": 1, "outer_planes_before_relaxing": "KHoS, S at 0.4 Å, KHoS at 3.0 Å", "on_the_relaxed_bare_face": "each element's outermost atom lies at a depth of 0.0 Å for K, 0.0 Å for S and 0.4 Å for Ho", "note": "The lattice lengths are the unstrained crystal's, and the bare levels the strained film's.", "hse06_gap_eV": 3.18, "r2scan_rvv10_gap_without_spin_orbit_coupling_eV": 2.65, "spin_orbit_coupling_included": true, "bare_ionisation_energy_eV": 5.44, "bare_electron_affinity_eV": 2.26}, "fit": "3 cells of KHoS₂(10-14) on 4 of Ta₂O₅(100), with [12-3-1] along [010], in 106.6 Å² and 252 atoms; the film is strained by +3.0% and +0.1% in the plane and −0.4% along its normal", "values": {"valence_offset_eV": 2.6, "conduction_offset_eV": 1.1, "work_of_separation_J_per_m2": 0.7, "shortest_distance_across_A": 2.34, "interface_dipole_eV": -0.82, "alignment": "staggered (type II), with the lower conduction edge in Ta₂O₅ and the higher valence edge in KHoS₂"}, "standard_errors": {}, "definitions": {"valence_offset_eV": "The film's valence edge less the substrate's.", "conduction_offset_eV": "The film's conduction edge less the substrate's.", "work_of_separation_J_per_m2": "The energy to part the interface into two relaxed slabs, with the film still strained.", "shortest_distance_across_A": "The shortest distance between an atom of the substrate and one of the film.", "interface_dipole_eV": "How far joining raises the film's levels against the substrate's, from where a common vacuum level puts them."}, "search": ["the learned potential PET-MAD, with D3's dispersion, relaxed 32 placings, and has a work of separation of 0.74 J/m² for this one", "Ta₂O₅ ends, before relaxing and in one cell of its face, in O₂, Ta₂ at 0.8 Å, O₂ at 1.2 Å, O₂ at 2.5 Å", "KHoS₂ ends, before relaxing and in one cell of its face, in KHoS, S at 0.4 Å, KHoS at 3.0 Å", "the potential has no spin, and was given Y in place of Ho"], "other_endings": [], "bonding": "shortest distance across 2.34 Å (Ho–O, the film's atom first); contacts within 1.17 times their covalent radii and 0.7 Å of both atoms' shortest: Ho–O 3.8 per nm² at 2.34–2.66 Å, S–Ta 1.9 per nm² at 2.53–2.58 Å, K–O 3.8 per nm² at 2.66–3.00 Å, K–Ta 0.9 per nm² at 3.39 Å", "structure": {"cell_A": [[-9.676, 0.0, 0.0], [-4.838, -11.022, 0.0], [0.0, 0.0, 51.2]], "symbols": "O O Ta Ta O O O O O O Ta Ta O O O O Ta Ta O O O O O O Ta Ta O O O O Ta Ta O O O O O O Ta Ta O O O O Ta Ta O O O O O O Ta Ta O O O O Ta Ta O O O O O O Ta Ta O O O O Ta Ta O O O O O O Ta Ta O O O O Ta Ta O O O O O O Ta Ta O O O O Ta Ta O O O O O O Ta Ta O O O O Ta Ta O O O O O O Ta Ta O O O O Ta Ta O O O O O O Ta Ta O O O O Ta Ta O O O O O O Ta Ta O O O O Ta Ta O O O O O O Ta Ta O O S K Ho S S K Ho S S K Ho S S K Ho S S K Ho S S K Ho S S K Ho S S K Ho S S K Ho S S K Ho S S K Ho S S K Ho S S K Ho S S K Ho S S K Ho S S K Ho S S K Ho S S K Ho S S K Ho S S K Ho S S K Ho S", "substrate_atoms": 168, "positions_from_the_learned_potential_A": [[-9.54, -0.37, 6.75], [-4.99, -3.12, 6.75], [-8.6, -1.86, 7.56], [-5.92, -4.62, 7.56], [-7.41, -3.39, 7.56], [-7.12, -0.63, 7.56], [-5.33, -4.52, 9.35], [-9.18, -1.77, 9.35], [-6.98, -2.65, 10.69], [-7.54, -5.4, 10.69], [-6.03, -4.17, 11.08], [-8.48, -1.42, 11.08], [-5.19, -0.46, 11.9], [-9.33, -3.22, 11.9], [-6.91, -4.29, 13.0], [-7.6, -1.53, 13.0], [-6.07, -0.57, 13.82], [-8.44, -3.32, 13.82], [-5.11, -2.1, 14.21], [-9.4, -4.85, 14.21], [-7.72, -2.96, 15.55], [-6.8, -0.21, 15.55], [-9.4, -1.07, 16.9], [-5.11, -3.83, 16.9], [-8.44, -2.6, 17.28], [-6.07, -5.36, 17.28], [-7.6, -4.39, 18.1], [-6.91, -1.64, 18.1], [-9.32, -2.69, 19.25], [-5.19, -5.45, 19.2], [-8.47, -4.53, 19.96], [-6.05, -1.8, 19.95], [-7.53, -0.55, 20.43], [-6.96, -3.31, 20.44], [-5.22, -1.4, 21.65], [-9.29, -4.13, 21.67], [-7.27, -5.22, 23.47], [-7.5, -2.36, 23.23], [-5.89, -1.25, 23.36], [-8.58, -3.9, 23.36], [-5.14, -2.79, 24.27], [-14.12, -10.94, 24.55], [-4.7, -0.37, 6.75], [-9.82, -3.12, 6.75], [-3.76, -1.86, 7.56], [-10.76, -4.62, 7.56], [-2.57, -3.39, 7.56], [-2.28, -0.63, 7.56], [-10.17, -4.52, 9.35], [-4.35, -1.77, 9.35], [-2.14, -2.65, 10.69], [-2.7, -5.4, 10.69], [-10.87, -4.17, 11.08], [-3.64, -1.42, 11.08], [-0.35, -0.46, 11.9], [-4.49, -3.22, 11.9], [-2.07, -4.29, 13.0], [-2.77, -1.53, 13.0], [-1.23, -0.57, 13.82], [-3.61, -3.32, 13.82], [-9.95, -2.1, 14.21], [-4.56, -4.85, 14.21], [-2.88, -2.96, 15.55], [-1.96, -0.21, 15.55], [-4.56, -1.07, 16.9], [-9.95, -3.83, 16.9], [-3.61, -2.6, 17.28], [-10.91, -5.36, 17.28], [-2.77, -4.39, 18.1], [-2.07, -1.64, 18.1], [-4.5, -2.74, 19.22], [-10.01, -5.48, 19.21], [-3.66, -4.49, 20.1], [-1.16, -1.74, 20.17], [-2.69, -0.52, 20.43], [-2.15, -3.26, 20.42], [-0.65, -1.42, 21.98], [-4.27, -4.16, 21.87], [-2.41, -5.45, 23.35], [-2.6, -2.54, 23.66], [-1.27, -1.28, 23.88], [-3.81, -4.17, 23.78], [-9.77, -2.83, 24.48], [-4.61, -0.11, 24.25], [-9.54, -5.88, 6.75], [-4.99, -8.63, 6.75], [-8.6, -7.38, 7.56], [-5.92, -10.13, 7.56], [-7.41, -8.9, 7.56], [-7.12, -6.15, 7.56], [-5.33, -10.04, 9.35], [-9.18, -7.28, 9.35], [-6.98, -8.16, 10.69], [-7.54, -10.91, 10.69], [-6.03, -9.68, 11.08], [-8.48, -6.93, 11.08], [-5.19, -5.98, 11.9], [-9.33, -8.73, 11.9], [-6.91, -9.8, 13.0], [-7.6, -7.05, 13.0], [-6.07, -6.08, 13.82], [-8.44, -8.83, 13.82], [-5.11, -7.61, 14.21], [-9.4, -10.36, 14.21], [-7.72, -8.47, 15.55], [-6.8, -5.72, 15.55], [-9.4, -6.58, 16.9], [-5.11, -9.34, 16.9], [-8.44, -8.11, 17.28], [-6.07, -10.87, 17.28], [-7.6, -9.9, 18.1], [-6.91, -7.15, 18.1], [-9.31, -8.21, 19.21], [-5.18, -10.98, 19.27], [-8.47, -10.05, 19.94], [-6.05, -7.29, 19.91], [-7.56, -6.05, 20.43], [-6.97, -8.8, 20.42], [-5.23, -6.79, 21.57], [-9.29, -9.7, 21.65], [-7.02, -10.63, 23.61], [-7.53, -7.97, 23.14], [-6.04, -6.8, 23.23], [-8.62, -9.56, 23.37], [-5.11, -8.27, 23.91], [-9.68, -5.37, 24.35], [-4.7, -5.88, 6.75], [-9.82, -8.63, 6.75], [-3.76, -7.38, 7.56], [-10.76, -10.13, 7.56], [-12.24, -8.9, 7.56], [-11.96, -6.15, 7.56], [-10.17, -10.04, 9.35], [-4.35, -7.28, 9.35], [-11.81, -8.16, 10.69], [-12.37, -10.91, 10.69], [-10.87, -9.68, 11.08], [-3.64, -6.93, 11.08], [-10.02, -5.98, 11.9], [-4.49, -8.73, 11.9], [-11.75, -9.8, 13.0], [-12.44, -7.05, 13.0], [-10.91, -6.08, 13.82], [-13.28, -8.83, 13.82], [-9.95, -7.61, 14.21], [-4.56, -10.36, 14.21], [-12.55, -8.47, 15.55], [-11.63, -5.72, 15.55], [-4.56, -6.58, 16.9], [-9.95, -9.34, 16.9], [-3.61, -8.11, 17.28], [-10.91, -10.87, 17.28], [-12.44, -9.9, 18.1], [-11.75, -7.15, 18.1], [-4.49, -8.25, 19.2], [-10.02, -10.99, 19.19], [-13.3, -10.04, 20.03], [-10.88, -7.26, 20.01], [-2.68, -6.02, 20.41], [-11.79, -8.79, 20.37], [-10.27, -7.0, 21.86], [-13.84, -9.61, 21.81], [-11.81, -10.65, 23.31], [-12.2, -7.98, 24.37], [-10.74, -6.76, 23.65], [-13.32, -9.5, 23.64], [-9.69, -8.36, 24.34], [-4.96, -5.61, 24.28], [-7.18, -7.47, 44.45], [-4.03, -6.72, 44.44], [-9.59, -8.6, 44.09], [-12.17, -9.65, 44.13], [-9.72, -8.53, 41.45], [-6.6, -7.77, 41.38], [-12.3, -9.58, 41.39], [-3.54, -6.98, 41.22], [-12.3, -9.6, 38.62], [-9.2, -8.8, 38.44], [-3.55, -6.96, 38.44], [-6.1, -7.99, 38.27], [-3.55, -6.97, 35.71], [-11.74, -9.84, 35.53], [-6.1, -8.0, 35.53], [-8.64, -9.04, 35.36], [-6.1, -8.02, 32.8], [-12.68, -7.21, 32.62], [-8.64, -9.05, 32.62], [-11.19, -10.08, 32.44], [-8.67, -9.05, 29.89], [-5.57, -8.25, 29.79], [-11.24, -10.08, 29.68], [-12.16, -7.45, 29.58], [-11.31, -10.06, 26.99], [-4.81, -1.78, 26.7], [-12.28, -7.54, 26.8], [-5.03, -8.53, 26.91], [-5.56, -3.8, 44.45], [-2.42, -3.05, 44.44], [-7.98, -4.92, 44.09], [-10.55, -5.97, 44.13], [-8.11, -4.86, 41.45], [-4.99, -4.1, 41.38], [-10.69, -5.91, 41.39], [-1.92, -3.31, 41.22], [-10.69, -5.93, 38.62], [-7.59, -5.12, 38.44], [-1.94, -3.29, 38.44], [-4.49, -4.32, 38.27], [-1.94, -3.3, 35.71], [-10.13, -6.17, 35.53], [-4.49, -4.33, 35.53], [-7.03, -5.36, 35.36], [-4.49, -4.34, 32.8], [-11.06, -3.54, 32.62], [-7.03, -5.38, 32.62], [-9.58, -6.41, 32.44], [-7.03, -5.36, 29.88], [-3.92, -4.56, 29.53], [-9.62, -6.4, 29.66], [-10.49, -3.79, 29.41], [-9.68, -6.51, 27.04], [-8.19, -9.23, 26.76], [-10.29, -3.88, 26.49], [-3.18, -4.66, 26.33], [-3.95, -0.12, 44.45], [-5.65, -10.39, 44.44], [-6.37, -1.25, 44.09], [-8.94, -2.3, 44.13], [-6.5, -1.19, 41.45], [-3.37, -0.42, 41.38], [-9.08, -2.23, 41.39], [-5.15, -10.66, 41.22], [-9.07, -2.25, 38.62], [-5.97, -1.45, 38.44], [-5.17, -10.63, 38.44], [-2.87, -0.64, 38.27], [-5.17, -10.65, 35.71], [-8.52, -2.49, 35.53], [-2.87, -0.66, 35.53], [-5.42, -1.69, 35.36], [-2.87, -0.67, 32.8], [-14.29, -10.89, 32.62], [-5.42, -1.7, 32.62], [-7.96, -2.73, 32.44], [-5.41, -1.67, 29.89], [-2.32, -0.92, 29.59], [-7.97, -2.76, 29.64], [-8.93, -0.17, 29.6], [-7.86, -2.68, 26.96], [-6.44, -5.51, 26.61], [-8.97, -0.09, 26.84], [-1.73, -1.21, 26.41]], "relaxed_positions_A": [[-9.54, -0.37, 6.75], [-4.99, -3.12, 6.75], [-8.6, -1.86, 7.56], [-5.92, -4.62, 7.56], [-7.41, -3.39, 7.56], [-7.12, -0.63, 7.56], [-5.33, -4.52, 9.35], [-9.18, -1.77, 9.35], [-6.98, -2.65, 10.69], [-7.54, -5.4, 10.69], [-6.03, -4.17, 11.08], [-8.48, -1.42, 11.08], [-5.19, -0.46, 11.9], [-9.33, -3.22, 11.9], [-6.91, -4.29, 13.0], [-7.6, -1.53, 13.0], [-6.07, -0.57, 13.82], [-8.44, -3.32, 13.82], [-5.11, -2.1, 14.21], [-9.4, -4.85, 14.21], [-7.72, -2.96, 15.55], [-6.8, -0.21, 15.55], [-9.4, -1.07, 16.9], [-5.11, -3.83, 16.9], [-8.44, -2.6, 17.28], [-6.07, -5.36, 17.28], [-7.6, -4.39, 18.1], [-6.91, -1.64, 18.1], [-9.32, -2.68, 19.24], [-5.19, -5.44, 19.19], [-8.48, -4.51, 19.97], [-6.05, -1.77, 19.97], [-7.52, -0.53, 20.42], [-6.96, -3.3, 20.43], [-5.21, -1.4, 21.66], [-9.29, -4.12, 21.67], [-7.28, -5.22, 23.44], [-7.49, -2.35, 23.22], [-5.9, -1.23, 23.38], [-8.58, -3.88, 23.38], [-5.14, -2.8, 24.27], [-14.13, -10.99, 24.54], [-4.7, -0.37, 6.75], [-9.82, -3.12, 6.75], [-3.76, -1.86, 7.56], [-10.76, -4.62, 7.56], [-2.57, -3.39, 7.56], [-2.28, -0.63, 7.56], [-10.17, -4.52, 9.35], [-4.35, -1.77, 9.35], [-2.14, -2.65, 10.69], [-2.7, -5.4, 10.69], [-10.87, -4.17, 11.08], [-3.64, -1.42, 11.08], [-0.35, -0.46, 11.9], [-4.49, -3.22, 11.9], [-2.07, -4.29, 13.0], [-2.77, -1.53, 13.0], [-1.23, -0.57, 13.82], [-3.61, -3.32, 13.82], [-9.95, -2.1, 14.21], [-4.56, -4.85, 14.21], [-2.88, -2.96, 15.55], [-1.96, -0.21, 15.55], [-4.56, -1.07, 16.9], [-9.95, -3.83, 16.9], [-3.61, -2.6, 17.28], [-10.91, -5.36, 17.28], [-2.77, -4.39, 18.1], [-2.07, -1.64, 18.1], [-4.5, -2.72, 19.21], [-10.01, -5.47, 19.21], [-3.67, -4.46, 20.13], [-1.15, -1.72, 20.18], [-2.69, -0.5, 20.42], [-2.16, -3.24, 20.43], [-0.64, -1.41, 21.97], [-4.29, -4.16, 21.87], [-2.42, -5.45, 23.32], [-2.61, -2.54, 23.64], [-1.29, -1.27, 23.92], [-3.8, -4.17, 23.83], [-9.79, -2.82, 24.47], [-4.6, -0.11, 24.24], [-9.54, -5.88, 6.75], [-4.99, -8.63, 6.75], [-8.6, -7.38, 7.56], [-5.92, -10.13, 7.56], [-7.41, -8.9, 7.56], [-7.12, -6.15, 7.56], [-5.33, -10.04, 9.35], [-9.18, -7.28, 9.35], [-6.98, -8.16, 10.69], [-7.54, -10.91, 10.69], [-6.03, -9.68, 11.08], [-8.48, -6.93, 11.08], [-5.19, -5.98, 11.9], [-9.33, -8.73, 11.9], [-6.91, -9.8, 13.0], [-7.6, -7.05, 13.0], [-6.07, -6.08, 13.82], [-8.44, -8.83, 13.82], [-5.11, -7.61, 14.21], [-9.4, -10.36, 14.21], [-7.72, -8.47, 15.55], [-6.8, -5.72, 15.55], [-9.4, -6.58, 16.9], [-5.11, -9.34, 16.9], [-8.44, -8.11, 17.28], [-6.07, -10.87, 17.28], [-7.6, -9.9, 18.1], [-6.91, -7.15, 18.1], [-9.31, -8.2, 19.2], [-5.18, -10.97, 19.26], [-8.48, -10.02, 19.95], [-6.04, -7.27, 19.92], [-7.56, -6.04, 20.43], [-6.97, -8.79, 20.41], [-5.22, -6.78, 21.56], [-9.3, -9.69, 21.65], [-7.01, -10.62, 23.61], [-7.53, -7.96, 23.12], [-6.05, -6.8, 23.22], [-8.62, -9.55, 23.37], [-5.1, -8.27, 23.87], [-9.69, -5.34, 24.34], [-4.7, -5.88, 6.75], [-9.82, -8.63, 6.75], [-3.76, -7.38, 7.56], [-10.76, -10.13, 7.56], [-12.24, -8.9, 7.56], [-11.96, -6.15, 7.56], [-10.17, -10.04, 9.35], [-4.35, -7.28, 9.35], [-11.81, -8.16, 10.69], [-12.37, -10.91, 10.69], [-10.87, -9.68, 11.08], [-3.64, -6.93, 11.08], [-10.02, -5.98, 11.9], [-4.49, -8.73, 11.9], [-11.75, -9.8, 13.0], [-12.44, -7.05, 13.0], [-10.91, -6.08, 13.82], [-13.28, -8.83, 13.82], [-9.95, -7.61, 14.21], [-4.56, -10.36, 14.21], [-12.55, -8.47, 15.55], [-11.63, -5.72, 15.55], [-4.56, -6.58, 16.9], [-9.95, -9.34, 16.9], [-3.61, -8.11, 17.28], [-10.91, -10.87, 17.28], [-12.44, -9.9, 18.1], [-11.75, -7.15, 18.1], [-4.49, -8.24, 19.2], [-10.02, -10.98, 19.18], [-13.31, -10.01, 20.06], [-10.88, -7.23, 20.04], [-2.67, -6.01, 20.41], [-11.8, -8.78, 20.36], [-10.28, -7.0, 21.87], [-13.82, -9.63, 21.84], [-11.8, -10.64, 23.3], [-12.2, -7.96, 24.39], [-10.75, -6.75, 23.68], [-13.32, -9.51, 23.7], [-9.7, -8.36, 24.33], [-4.98, -5.61, 24.28], [-7.21, -7.48, 44.37], [-4.07, -6.73, 44.36], [-9.63, -8.6, 44.01], [-12.2, -9.65, 44.05], [-9.76, -8.54, 41.37], [-6.64, -7.78, 41.3], [-12.34, -9.59, 41.31], [-3.57, -6.99, 41.14], [-12.34, -9.61, 38.54], [-9.24, -8.8, 38.36], [-3.59, -6.97, 38.36], [-6.14, -8.0, 38.19], [-3.59, -6.98, 35.63], [-11.78, -9.85, 35.45], [-6.14, -8.01, 35.45], [-8.68, -9.04, 35.28], [-6.14, -8.02, 32.72], [-12.71, -7.22, 32.54], [-8.68, -9.06, 32.54], [-11.22, -10.09, 32.36], [-8.72, -9.04, 29.81], [-5.61, -8.26, 29.73], [-11.25, -10.1, 29.66], [-12.17, -7.47, 29.5], [-11.35, -10.08, 26.91], [-4.84, -1.79, 26.71], [-12.28, -7.57, 26.81], [-5.03, -8.57, 26.82], [-5.6, -3.8, 44.37], [-2.46, -3.05, 44.36], [-8.02, -4.93, 44.01], [-10.59, -5.98, 44.05], [-8.15, -4.86, 41.37], [-5.02, -4.1, 41.3], [-10.73, -5.91, 41.31], [-1.96, -3.32, 41.14], [-10.72, -5.93, 38.54], [-7.62, -5.13, 38.36], [-1.98, -3.29, 38.36], [-4.52, -4.32, 38.19], [-1.98, -3.31, 35.63], [-10.17, -6.17, 35.45], [-4.52, -4.34, 35.45], [-7.07, -5.37, 35.28], [-4.52, -4.35, 32.72], [-11.1, -3.55, 32.54], [-7.07, -5.38, 32.54], [-9.61, -6.41, 32.36], [-7.07, -5.37, 29.79], [-3.95, -4.55, 29.55], [-9.64, -6.41, 29.63], [-10.5, -3.8, 29.31], [-9.72, -6.51, 26.98], [-8.24, -9.25, 26.73], [-10.28, -3.89, 26.49], [-3.18, -4.65, 26.28], [-3.99, -0.13, 44.37], [-5.68, -10.4, 44.36], [-6.4, -1.25, 44.01], [-8.98, -2.3, 44.05], [-6.54, -1.19, 41.37], [-3.41, -0.43, 41.3], [-9.11, -2.24, 41.31], [-5.18, -10.66, 41.14], [-9.11, -2.26, 38.54], [-6.01, -1.46, 38.36], [-5.2, -10.64, 38.36], [-2.91, -0.65, 38.19], [-5.2, -10.65, 35.63], [-8.56, -2.5, 35.45], [-2.91, -0.66, 35.45], [-5.45, -1.7, 35.28], [-2.91, -0.68, 32.72], [-14.32, -10.89, 32.54], [-5.46, -1.71, 32.54], [-8.0, -2.74, 32.36], [-5.45, -1.67, 29.81], [-2.35, -0.93, 29.6], [-7.99, -2.78, 29.62], [-8.94, -0.19, 29.54], [-7.88, -2.69, 26.89], [-6.46, -5.53, 26.62], [-8.98, -0.1, 26.86], [-1.75, -1.22, 26.4]], "largest_force_eV_per_A": 0.026}, "notes_on_the_results": {"warnings": ["The joined cell has rearranged, moving an atom of O in Ta₂O₅ by 1.3 Å, and another search could end elsewhere."]}, "run_times": ["structure search with the learned potential PET-MAD and D3 (252 atoms): 547 s on 16 vCPUs (AMD EPYC).", "r²SCAN+rVV10 potentials and edges of a bulk crystal in our DFT code, 2 runs (4 to 14 atoms): 6 to 9 s each on 16 vCPUs (AMD EPYC, Intel Xeon).", "HSE06 band edges of a bulk crystal in our DFT code (14 atoms): 10 s on 16 vCPUs (AMD EPYC).", "HSE06 band edges of a bulk crystal in our DFT code (4 atoms): 18 s on 16 vCPUs (AMD EPYC).", "r²SCAN+rVV10 relaxation of a slab in our DFT code, 3 runs (84 to 252 atoms): 86 to 1,684 s each on 16 vCPUs (Intel Xeon).", "r²SCAN+rVV10 single point of a slab in our DFT code, 3 runs (84 to 252 atoms): 93 to 698 s each on 16 vCPUs (Intel Xeon)."]}